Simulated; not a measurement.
{"title": "Diffusion of O through Al, as an interstitial", "series": ["Light impurities in Al, between the sites", "O in elemental metals, between the sites"], "method": "Plane-wave PAW DFT in VASP 6.6.1, in a neutral periodic cell of the ideal crystal, of fixed size, with no spin–orbit coupling. The supercells have no spin, though PBEsol tested the guest's main structures for a moment. The learned potentials PET-MAD-S 1.6 and PET-OMat-S 1.0 proposed structures and shaped the optimiser's steps, and give none of the values. r²SCAN relaxed them with quicker settings: a coarse 2×2×2 k-mesh, a smearing of 0.2 eV, a cutoff of 400 eV, and softer PAW datasets, some with fewer semicore shells. Those also gave the guest's force constants, by central differences with the host held still. Its final energies are single points at 500 eV, with the recommended or harder datasets, on a 5×5×5 mesh in the coarse mesh's density (Harris's energy), extrapolated from a smearing of 0.1 eV to none. For those each structure was given any symmetry that it had within 0.1 Å, and stretched to those datasets' lattice, which was relaxed at 800 eV. r²SCAN+rVV10, PBEsol and RPBE gave single points at those structures on the coarse mesh, stretched to each one's own lattice (for r²SCAN+rVV10 only to first order, by the pressure), and take r²SCAN's correction for the mesh and its force constants. Each relaxed its own gases and elements.", "search": "Between them the potentials found 4 forms and tried 25 paths. r²SCAN's runs on those that could matter numbered 2 for single points, 1 for relaxations and 1 for searches for saddles. Each new saddle that converged was followed down to its ends. Twenty random cases were searched again, harder and from another seed but with the same potentials. They gave no path that was over 0.02 eV (1%) lower. The guest may push out a host atom that stays near, but the crystal has no other defect. In a real film, grain boundaries are often much faster than the lattice.", "definitions": "A migration barrier is the highest saddle of the lowest path found on which the guest can travel without end in those directions, over its lowest form. Directions are on the conventional cell's three axes. The diffusivity is a lone interstitial's, from harmonic transition-state theory for each hop found, summed over the crystal's network of them. It counts only the guest's own vibrations, and leaves out the host's, tunnelling, recrossing, expansion, melting and changes of phase. The theory fails where a barrier is under a few kT, and an error of 0.1 eV is 0.75 decades at 400 °C. The activation energy and D₀ are those of the tangent to ln D against 1/kT. The permeability is the interstitials' steady flux times a film's thickness, with 1 bar of each named gas on one side and no guest on the other. It assumes a dilute solution, surfaces in equilibrium with the gases, and that no compound of the guest forms, so under a reactive gas it's only a coefficient, to be scaled down to the guest's real activity. A relaxation volume is the defect's swelling of the crystal at a fixed shape: the rise in the cell's pressure times its volume, over the bulk modulus for an even scaling of the perfect crystal. A free crystal's can differ much where the crystal is anisotropic or its atoms shift under pressure, and a small one even in sign. The strain energy is roughly what the even swelling would release, and hasn't been taken off.", "known_errors": "The main method was set against measurements of B, C, N or O in metals, few of which are the metals of chips: 17 activation energies were off by 11% on average (0.16 eV, at worst 0.59, and 8 too high), and their changes between hosts by 43%, with the right sign in 26 of the 27 large ones; 14 diffusivities were off by 1.3 decades on average (at worst 2.8, and 2 too high). That missed our marks for the diffusivities. Any other quantity here is unchecked. In tests, a still finer mesh moved barriers by up to 0.04 eV (3%) in eight cases, harder datasets at 600 eV by up to 0.01 eV (1%) in six, and a self-consistent density by as much in five. The fine mesh's own correction can be 0.2 eV (about 10%), so the path that the coarse one chose may not be quite the lowest. The cell's size wasn't tested. Relaxation volumes come from the coarse mesh, and were up to 12% off for five interstitials, and probably about 20% for copper's vacancy, though one doubtful test gave 50%. A hop that seemed to lie well under the highest had only one single point, which can miss its top.", "host": {"name": "Al", "structure": "face-centred cubic", "space_group": "Fm-3m (225)", "r²SCAN lattice constants, Å": [3.986, 3.986, 3.986], "r²SCAN bulk modulus, under a uniform stretch with no relaxation, GPa": 94, "supercell": "108 sites, about 12 Å or more from their images"}, "traps": "In r²SCAN, a vacancy binds this guest by 0.13 eV. Such traps lower the effective diffusivity, but not the steady permeation by interstitials.", "values": {"migration barrier in all three dimensions, eV": {"static": {"r²SCAN": 1.27, "r²SCAN+rVV10": 1.27, "PBEsol": 1.08, "RPBE": 1.05}, "with zero-point energies": {"r²SCAN": 1.24, "r²SCAN+rVV10": 1.24, "PBEsol": 1.05, "RPBE": 1.02}}, "agreement": "r²SCAN, r²SCAN+rVV10, PBEsol and RPBE put the lowest static barrier from 1.05 to 1.27 eV, a spread of 17% of r²SCAN's value.", "diffusivity": {"log₁₀ D, with D in m²/s": {"100 °C": {"r²SCAN": -23.0, "r²SCAN+rVV10": -23.0, "PBEsol": -20.5, "RPBE": -20.0}, "400 °C": {"r²SCAN": -15.4, "r²SCAN+rVV10": -15.4, "PBEsol": -14.0, "RPBE": -13.7}, "800 °C": {"r²SCAN": -11.9, "r²SCAN+rVV10": -11.9, "PBEsol": -11.0, "RPBE": -10.8}}, "activation energy at 400 °C, eV": {"r²SCAN": 1.27, "r²SCAN+rVV10": 1.27, "PBEsol": 1.08, "RPBE": 1.05}, "log₁₀ D₀ at 400 °C, with D₀ in m²/s": {"r²SCAN": -5.9, "r²SCAN+rVV10": -5.9, "PBEsol": -5.9, "RPBE": -5.9}}, "log₁₀ of the permeability, in atoms m⁻¹ s⁻¹": {"under O₂": {"100 °C": {"r²SCAN": 49.0, "r²SCAN+rVV10": 50.2, "PBEsol": 50.4, "RPBE": 43.8}, "400 °C": {"r²SCAN": 35.4, "r²SCAN+rVV10": 36.1, "PBEsol": 36.2, "RPBE": 32.5}, "800 °C": {"r²SCAN": 29.2, "r²SCAN+rVV10": 29.6, "PBEsol": 29.7, "RPBE": 27.3}}, "under H₂O and H₂": {"100 °C": {"r²SCAN": 20.7, "r²SCAN+rVV10": 22.0, "PBEsol": 20.1, "RPBE": 17.0}, "400 °C": {"r²SCAN": 20.9, "r²SCAN+rVV10": 21.6, "PBEsol": 20.5, "RPBE": 18.8}, "800 °C": {"r²SCAN": 21.1, "r²SCAN+rVV10": 21.5, "PBEsol": 20.9, "RPBE": 19.8}}}}, "the lowest form, in r²SCAN": {"form": "The guest lies 1.73 Å from the nearest site, which is one of Al.", "guest's nearest atoms' distances, Å": {"Al": [1.87, 1.87, 1.87, 1.87]}, "guest's Bader charge, e": -1.85, "guest's Bader volume, Å³": 12.4, "quanta of the guest's vibrations, meV": [57, 57, 57], "relaxation volume, Å³": 7.7, "strain energy of the fixed cell, eV": 0.01, "atoms around the guest (x y z from it, Å)": "Al -1.08 -1.08 1.08; Al 1.08 -1.08 -1.08; Al -1.08 1.08 -1.08; Al 1.08 1.08 1.08; Al -1.00 -3.02 -1.00; Al 1.00 -3.02 1.00; Al -3.02 -1.00 -1.00; Al -1.00 -1.00 -3.02; Al 1.00 -1.00 3.02; Al 3.02 -1.00 1.00; Al -3.02 1.00 1.00; Al -1.00 1.00 3.02; Al 1.00 1.00 -3.02; Al 3.02 1.00 -1.00; Al -1.00 3.02 1.00; Al 1.00 3.02 -1.00"}, "the highest saddle for travel in all three dimensions, in r²SCAN": {"on a hop in which": "the guest moves 1.99 Å", "form": "The guest lies 1.5 Å from the nearest site, which is one of Al.", "guest's nearest atoms' distances, Å": {"Al": [1.8, 1.8, 2.1, 2.1]}, "guest's Bader charge, e": -1.86, "guest's Bader volume, Å³": 12.8, "quanta of the guest's vibrations across the path, meV": [36, 77], "relaxation volume, Å³": 9.0, "strain energy of the fixed cell, eV": 0.01, "atoms around the guest (x y z from it, Å)": "Al -0.73 0.00 -1.65; Al 1.65 0.00 0.73; Al -0.64 -1.90 0.64; Al -0.64 1.90 0.64; Al -2.78 0.00 0.65; Al -0.65 0.00 2.78; Al 1.45 -2.10 -1.45; Al 1.45 2.10 -1.45"}, "path": {"about": "These hops can be repeated without end, with any steps between forms that differ by under 0.35 Å, which are taken to have no barrier and aren't listed. Energies here are r²SCAN's with the quicker settings, which can be 0.1 eV or more off, over form A, which is the lowest. A form with no energy wasn't fully relaxed in DFT, and its shape may be a learned potential's.", "forms": {"A": {"energy, eV": 0.0, "form": "The guest lies 1.73 Å from the nearest site, which is one of Al.", "guest's nearest atoms' distances, Å": {"Al": [1.87, 1.87, 1.87, 1.87]}}}, "hops": [{"from": "A", "to": "A", "in which": "the guest moves 1.99 Å", "top, eV": 1.26}]}, "run_times": ["a perfect crystal, relaxed in r²SCAN in VASP, 3 runs (1 atoms): 31 to 73 s each on 32 vCPUs (AMD EPYC, Intel Xeon).", "a perfect crystal, relaxed in PBEsol in VASP, 2 runs (1 atoms): 27 to 30 s each on 32 vCPUs (AMD EPYC).", "a perfect crystal, relaxed in RPBE in VASP, 2 runs (1 atoms): 27 s each on 32 vCPUs (AMD EPYC).", "a perfect crystal, relaxed in r²SCAN+rVV10 in VASP, 2 runs (1 atoms): 52 to 121 s each on 32 vCPUs (AMD EPYC, Intel Xeon).", "a reference gas, relaxed in r²SCAN in VASP, with its vibrations, 3 runs (2 to 3 atoms): 197 to 478 s each on 16 vCPUs (AMD EPYC).", "a reference gas, relaxed in PBEsol in VASP, with its vibrations, 3 runs (2 to 3 atoms): 195 to 297 s each on 16 vCPUs (AMD EPYC, Intel Xeon).", "a reference gas, relaxed in RPBE in VASP, with its vibrations, 3 runs (2 to 3 atoms): 90 to 297 s each on 16 vCPUs (AMD EPYC, Intel Xeon).", "a reference gas, relaxed in r²SCAN+rVV10 in VASP, with its vibrations, 3 runs (2 to 3 atoms): 550 to 1,077 s each on 16 vCPUs (AMD EPYC).", "single points in r²SCAN and r²SCAN+rVV10 in VASP, with Bader charges by critic2, and r²SCAN's levels on the fine mesh, 3 runs (108 to 109 atoms): 731 to 2,269 s each on 32 vCPUs (AMD EPYC, Intel Xeon).", "a PBEsol single point in VASP, on the coarse mesh, 3 runs (108 to 109 atoms): 194 to 356 s each on 16 vCPUs (AMD EPYC, Intel Xeon).", "a RPBE single point in VASP, on the coarse mesh, 3 runs (108 to 109 atoms): 182 to 357 s each on 16 vCPUs (AMD EPYC).", "a search for forms and paths with the learned potential PET-MAD-S 1.6, which only proposes structures (109 atoms): 629 s on 8 vCPUs (AMD EPYC).", "a search for forms and paths with the learned potential PET-OMat-S 1.0, which only proposes structures (109 atoms): 350 s on 8 vCPUs (AMD EPYC).", "the choice of the next runs, with any further paths from the learned potential PET-MAD-S 1.6, 3 runs: 1 to 2 s each on 4 vCPUs (AMD EPYC, Intel Xeon).", "a r²SCAN single point in VASP, to screen a proposed structure, 2 runs (109 atoms): 421 to 538 s each on 16 vCPUs (AMD EPYC, Intel Xeon).", "a r²SCAN relaxation in VASP, with the guest's force constants (109 atoms): 1,230 s on 32 vCPUs (AMD EPYC).", "a r²SCAN search for a saddle in VASP, with the guest's force constants and a descent to its ends (109 atoms): 1,897 s on 32 vCPUs (AMD EPYC).", "PBEsol single points in VASP, with and without spin, 2 runs (109 atoms): 506 to 615 s each on 16 vCPUs (AMD EPYC, Intel Xeon)."]}